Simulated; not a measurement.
{"formula": "Gd2Bi2O7", "space_group": "Fd-3m", "property": "Bader charges", "method": {"name": "r²SCAN, with Bader's analysis of the density", "program": "our DFT code", "known_error": "In our tests on over 100 crystals, our DFT code's and VASP's mean charges of an element differed by 0.01 e in the median, and by about 0.3 e at most, in perchlorates, where our DFT code's match a calculation with all the electrons."}, "notes": ["Sites are numbered by element in the order of the structure's list, and are given only where an element's atoms differ by 0.05 e or more.", "A Bader charge is not an oxidation state: in a salt it's usually smaller, and in an alloy it also counts how the atoms share the space.", "Our own script averages the atoms' charges, and gives any maximum of the density on a bond between two like atoms of a non-metal or metalloid to those atoms.", "Electrons between the atoms, as in an electride, count as an atom's unless the density has a maximum there.", "The values leave out spin–orbit coupling.", "The remaining notes are on the crystal's structure and ground state.", "Without a U, r²SCAN can turn an insulating oxide or halide with moments into a metal.", "r²SCAN can choose the wrong magnetic order in a metal."], "caution": "The crystal's structure or ground state is in some doubt; see the notes after the results.", "values": {"mean_charges_e": {"Gd": 2.22, "Bi": 2.2, "O": -1.26}, "charges_of_unlike_sites_e": {"O1": -1.41, "O2": -1.24}, "mean_basin_volumes_Å3": {"Gd": 15.0, "Bi": 15.8, "O": 14.4}}, "structure": {"origin_choice": 2, "cell": {"a": 10.904}, "sites": [["Gd", "16c", 0, 0, 0], ["Bi", "16d", 0.5, 0.5, 0.5], ["O", "8a", 0.125, 0.125, 0.125], ["O", "48f", 0.4009, 0.125, 0.125]], "relaxed_in": "r²SCAN", "starting_structure": "a guess, made by putting other elements into another crystal's structure, and relaxing or resizing it with learned potentials"}, "ground_state": {"method": "r²SCAN", "program": "our DFT code", "energy_above_hull_meV_per_atom": 117, "magnetic_order": "ferromagnetic", "kind_of_order_is_decided_in_this_method": false}, "notes_on_the_results": {"notes": ["The remaining notes are on the crystal's structure and ground state.", "The magnetic order is undecided, since the lowest states are too close to rank with confidence."]}, "run_times": {"this_property": ["Our DFT code, r²SCAN single point with Bader charges (22 atoms, 432 k-points, spin-polarised): 43 s on 16 vCPUs (AMD EPYC)."]}}